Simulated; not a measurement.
{"material": "R-3m Ba₃V₂O₈(0001) on P6₃mc GaN(11-20)", "family": "junctions of semiconductors and insulators", "design": {"substrate": "GaN", "film": "Ba3V2O8", "fit": 1}, "method": "One abrupt interface between two stoichiometric slabs in vacuum, at 0 K, with the film strained to the substrate. Indices are on the axes of each space group's standard setting. Each crystal was relaxed beforehand in r²SCAN+rVV10 in VASP. The learned potential PET-MAD ranked its faces and endings, and with D3 chose the arrangement, and but for magnetic metals and some other magnets set the film's thinning and inner displacements and each slab's far face, which DFT holds as they are. r²SCAN+rVV10 in our DFT code (PAW, 480 eV, dipole correction) relaxed up to 6 Å on each side of the interface, and the same atoms of each slab alone, for up to three pairs of endings. The values are those of the pair with the highest work of separation less the cost of its two cuts, which is the potential's less what the bare slabs gain in DFT. Band edges are those of the unstrained bulk crystals in HSE06, plus any spin–orbit shift from r²SCAN in VASP, lined up by the atoms' potentials in each slab's middle, and followed to the interface along any field there.", "check_against_measurements": {"summary": "The valence offsets were compared with published measurements on 103 pairs, whatever face was measured, and the conduction offsets on 40, many of them derived from measured gaps. They were 0.91 and 0.93 eV off (root mean square). Half of the valence offsets were within 0.38 eV, but 19 missed by over 1 eV, and the worst by 3.9 eV. Sorted afterwards, those with a face that is said to be made neutral by a partly filled plane, or with a warning of a field, did no better than predicting no change, and those with a gap of over 6 eV were about 1.2 eV off. The work and the dipole are unchecked. About a fifth of the library was added after this comparison: most of its magnets, ordered alloys and semimetals, every crystal of over 24 atoms, and those with Pr, Nd or a noble gas.", "properties": {"valence offset": {"bar": "missed, with a mean error in a change of 0.92 eV, against a bar of 0.35 and 1.76 for predicting no change", "least_change_taken_as_resolved": "0.95 eV"}, "conduction offset": {"bar": "missed, with a mean error in a change of 0.70 eV, against a bar of 0.35 and 1.42 for predicting no change", "least_change_taken_as_resolved": "0.95 eV"}}}, "known_limit": "Our DFT code often warns that a k-mesh, which is shifted off Γ, lacks the crystal's symmetry. For 107 bulk crystals with that warning, the HSE06 gaps were within 0.1 eV of VASP's. Its effect on the slabs is untested.", "warnings": ["Nothing tests how far the two crystals would react in time, or whether this interface could be grown. Other faces, endings or oxygen contents can give very different values."], "substrate": {"formula": "GaN", "space_group": "P6_3mc", "lattice_lengths_A": [3.182, 3.182, 5.183], "face": "(11-20)", "cells_in_the_ending": 1, "outer_planes_before_relaxing": "Ga₂N₂, Ga₂N₂ at 1.6 Å", "on_the_relaxed_bare_face": "each element's outermost atom lies at a depth of 0.0 Å for N and 0.2 Å for Ga", "hse06_gap_eV": 3.2, "r2scan_rvv10_gap_without_spin_orbit_coupling_eV": 2.32, "spin_orbit_coupling_included": true, "bare_ionisation_energy_eV": 6.62, "bare_electron_affinity_eV": 3.43}, "film": {"formula": "Ba3V2O8", "space_group": "R-3m", "lattice_lengths_A": [5.751, 5.751, 21.286], "face": "(0001)", "cells_in_the_ending": 1, "outer_planes_before_relaxing": "Ba, O₃ at 0.6 Å, V at 1.2 Å, BaO₂ at 2.7 Å", "on_the_relaxed_bare_face": "each element's outermost atom lies at a depth of 0.0 Å for Ba, 0.3 Å for O and 1.0 Å for V", "note": "The lattice lengths are the unstrained crystal's, and the bare levels the strained film's.", "hse06_gap_eV": 5.34, "r2scan_rvv10_gap_without_spin_orbit_coupling_eV": 4.16, "spin_orbit_coupling_included": true, "bare_ionisation_energy_eV": 5.43, "bare_electron_affinity_eV": 0.08}, "fit": "2 cells of Ba₃V₂O₈(0001) on 2 of GaN(11-20), with [1-210] along [1-100], in 57.1 Å² and 174 atoms; the film is strained by +4.1% and −4.2% in the plane and +0.4% along its normal", "values": {"valence_offset_eV": -2.0, "conduction_offset_eV": 0.14, "work_of_separation_J_per_m2": 0.68, "shortest_distance_across_A": 2.01, "interface_dipole_eV": -3.2, "alignment": "between types I and II, as the two conduction edges are nearly level"}, "standard_errors": {}, "definitions": {"valence_offset_eV": "The film's valence edge less the substrate's.", "conduction_offset_eV": "The film's conduction edge less the substrate's.", "work_of_separation_J_per_m2": "The energy to part the interface into two relaxed slabs, with the film still strained.", "shortest_distance_across_A": "The shortest distance between an atom of the substrate and one of the film.", "interface_dipole_eV": "How far joining raises the film's levels against the substrate's, from where a common vacuum level puts them."}, "search": ["the learned potential PET-MAD, with D3's dispersion, relaxed 32 placings, and has a work of separation of 0.71 J/m² for this one", "GaN ends, before relaxing and in one cell of its face, in Ga₂N₂, Ga₂N₂ at 1.6 Å", "Ba₃V₂O₈ ends, before relaxing and in one cell of its face, in Ba, O₃ at 0.6 Å, V at 1.2 Å, BaO₂ at 2.7 Å"], "other_endings": [], "bonding": "shortest distance across 2.01 Å (O–Ga, the film's atom first); contacts within 1.17 times their covalent radii and 0.7 Å of both atoms' shortest: O–Ga 3.5 per nm² at 2.01–2.04 Å, Ba–N 5.3 per nm² at 2.74–3.08 Å, Ba–Ga 3.5 per nm² at 3.00–3.37 Å", "structure": {"cell_A": [[0.0, 5.512, 0.0], [-10.366, 0.0, 0.0], [0.0, 0.0, 53.76]], "symbols": "Ga Ga N N Ga Ga N N Ga Ga N N Ga Ga N N Ga Ga N N Ga Ga N N Ga Ga N N Ga Ga N N Ga Ga N N Ga Ga N N Ga Ga N N Ga Ga N N Ga Ga N N Ga Ga N N Ga Ga N N Ga Ga N N Ga Ga N N Ga Ga N N Ga Ga N N Ga Ga N N Ga Ga N N Ga Ga N N Ga Ga N N Ga Ga N N Ba O O O V O Ba O V O O O Ba Ba O O O V O Ba O V O O O Ba Ba O O O V O Ba O V O O O Ba Ba O O O V O Ba O V O O O Ba Ba O O O V O Ba O V O O O Ba Ba O O O V O Ba O V O O O Ba", "substrate_atoms": 96, "positions_from_the_learned_potential_A": [[-0.13, 0.73, 7.48], [-2.72, 4.78, 7.48], [-1.93, 0.93, 7.25], [-4.52, 4.57, 7.25], [-0.0, 3.65, 8.8], [-2.59, 1.86, 8.8], [-1.95, 3.68, 8.84], [-4.54, 1.84, 8.84], [-0.01, 0.91, 10.45], [-2.6, 4.6, 10.45], [-1.96, 0.93, 10.43], [-4.55, 4.58, 10.43], [-0.0, 3.67, 12.02], [-2.59, 1.84, 12.02], [-1.95, 3.67, 12.02], [-4.54, 1.84, 12.02], [-0.0, 0.92, 13.61], [-2.59, 4.59, 13.61], [-1.95, 0.92, 13.61], [-4.54, 4.59, 13.61], [-0.0, 3.67, 15.2], [-2.59, 1.84, 15.2], [-1.95, 3.67, 15.2], [-4.54, 1.84, 15.2], [-0.0, 0.92, 16.79], [-2.59, 4.59, 16.79], [-1.95, 0.92, 16.79], [-4.54, 4.59, 16.79], [-0.0, 3.67, 18.39], [-2.59, 1.84, 18.39], [-1.95, 3.67, 18.39], [-4.54, 1.84, 18.39], [-10.35, 0.91, 19.98], [-2.6, 4.58, 19.97], [-1.94, 0.9, 19.93], [-4.55, 4.59, 19.99], [-0.0, 3.66, 21.61], [-2.59, 1.83, 21.46], [-1.96, 3.66, 21.55], [-4.54, 1.84, 21.56], [-10.33, 0.88, 23.19], [-2.6, 4.59, 23.17], [-1.91, 0.86, 23.03], [-4.55, 4.62, 23.23], [-0.09, 3.51, 24.83], [-2.74, 2.01, 24.22], [-1.96, 3.62, 24.68], [-4.5, 1.91, 24.71], [-5.31, 0.73, 7.48], [-7.9, 4.78, 7.48], [-7.12, 0.93, 7.25], [-9.71, 4.57, 7.25], [-5.18, 3.65, 8.8], [-7.77, 1.86, 8.8], [-7.13, 3.68, 8.84], [-9.72, 1.84, 8.84], [-5.19, 0.91, 10.45], [-7.78, 4.6, 10.45], [-7.14, 0.93, 10.43], [-9.73, 4.58, 10.43], [-5.18, 3.67, 12.02], [-7.77, 1.84, 12.02], [-7.14, 3.67, 12.02], [-9.73, 1.84, 12.02], [-5.18, 0.92, 13.61], [-7.77, 4.59, 13.61], [-7.14, 0.92, 13.61], [-9.73, 4.59, 13.61], [-5.18, 3.67, 15.2], [-7.77, 1.84, 15.2], [-7.14, 3.67, 15.2], [-9.73, 1.84, 15.2], [-5.18, 0.92, 16.79], [-7.77, 4.59, 16.79], [-7.14, 0.92, 16.79], [-9.73, 4.59, 16.79], [-5.18, 3.67, 18.39], [-7.77, 1.84, 18.39], [-7.14, 3.67, 18.39], [-9.73, 1.84, 18.39], [-5.18, 0.92, 19.98], [-7.78, 4.6, 19.97], [-7.13, 0.92, 19.96], [-9.73, 4.58, 20.0], [-5.18, 3.69, 21.61], [-7.77, 1.86, 21.51], [-7.14, 3.7, 21.56], [-9.72, 1.82, 21.56], [-5.19, 0.94, 23.22], [-7.78, 4.66, 23.16], [-7.12, 0.96, 23.13], [-9.73, 4.55, 23.25], [-5.25, 3.66, 24.84], [-7.89, 2.15, 24.41], [-7.14, 3.79, 24.73], [-9.65, 1.78, 24.72], [-1.15, 5.4, 46.51], [-3.78, 1.24, 46.12], [-3.77, 4.03, 46.1], [-6.19, 5.39, 45.93], [-4.54, 5.4, 45.45], [-6.33, 2.63, 44.05], [-2.87, 2.63, 43.96], [-4.33, 5.41, 43.75], [-6.26, 2.63, 42.34], [-1.91, 4.02, 41.74], [-1.85, 1.25, 41.73], [-4.62, 2.65, 41.8], [-4.53, 5.39, 41.18], [-2.8, 2.64, 39.54], [-5.41, 4.0, 38.98], [-5.47, 1.27, 38.98], [-2.7, 5.37, 38.92], [-6.24, 2.64, 38.36], [-2.9, 2.63, 36.93], [-4.52, 5.39, 36.8], [-0.98, 5.4, 36.66], [-2.81, 2.63, 35.23], [-3.64, 1.27, 34.61], [-3.58, 4.01, 34.61], [-1.17, 2.65, 34.67], [-6.25, 2.63, 34.06], [-4.53, 5.4, 32.41], [-1.96, 4.0, 31.85], [-2.01, 1.27, 31.86], [-4.43, 2.61, 31.79], [-2.78, 2.65, 31.27], [-4.79, 4.89, 29.55], [-6.33, 2.66, 29.68], [-2.57, 2.63, 29.6], [-4.48, 5.39, 27.95], [-5.08, 4.28, 26.7], [-5.14, 1.4, 27.74], [-2.81, 5.49, 27.73], [-2.78, 2.67, 27.16], [-6.34, 2.64, 46.51], [-8.96, 4.0, 46.12], [-8.96, 1.27, 46.1], [-1.01, 2.63, 45.93], [-9.72, 2.64, 45.45], [-1.15, 5.39, 44.05], [-8.06, 5.39, 43.96], [-9.51, 2.66, 43.75], [-1.08, 5.38, 42.34], [-7.09, 1.27, 41.74], [-7.03, 4.01, 41.73], [-9.81, 5.41, 41.8], [-9.71, 2.63, 41.18], [-7.98, 5.4, 39.54], [-0.23, 1.25, 38.98], [-0.29, 4.02, 38.98], [-7.88, 2.61, 38.92], [-1.06, 5.4, 38.36], [-8.08, 5.38, 36.93], [-9.71, 2.64, 36.8], [-6.16, 2.65, 36.66], [-7.99, 5.38, 35.23], [-8.82, 4.02, 34.61], [-8.76, 1.25, 34.61], [-6.35, 5.41, 34.67], [-1.07, 5.39, 34.06], [-9.71, 2.64, 32.41], [-7.14, 1.25, 31.85], [-7.2, 4.02, 31.86], [-9.61, 5.37, 31.79], [-7.97, 5.4, 31.24], [-9.83, 3.07, 29.59], [-1.02, 5.36, 29.68], [-7.86, 5.43, 29.55], [-9.62, 2.65, 27.94], [-10.36, 1.18, 27.68], [-10.25, 3.86, 26.79], [-7.97, 2.51, 27.59], [-7.95, 5.38, 26.89]], "relaxed_positions_A": [[-0.13, 0.73, 7.48], [-2.72, 4.78, 7.48], [-1.93, 0.93, 7.25], [-4.52, 4.57, 7.25], [-0.0, 3.65, 8.8], [-2.59, 1.86, 8.8], [-1.95, 3.68, 8.84], [-4.54, 1.84, 8.84], [-0.01, 0.91, 10.45], [-2.6, 4.6, 10.45], [-1.96, 0.93, 10.43], [-4.55, 4.58, 10.43], [-0.0, 3.67, 12.02], [-2.59, 1.84, 12.02], [-1.95, 3.67, 12.02], [-4.54, 1.84, 12.02], [-0.0, 0.92, 13.61], [-2.59, 4.59, 13.61], [-1.95, 0.92, 13.61], [-4.54, 4.59, 13.61], [-0.0, 3.67, 15.2], [-2.59, 1.84, 15.2], [-1.95, 3.67, 15.2], [-4.54, 1.84, 15.2], [-0.0, 0.92, 16.79], [-2.59, 4.59, 16.79], [-1.95, 0.92, 16.79], [-4.54, 4.59, 16.79], [-0.0, 3.67, 18.39], [-2.59, 1.84, 18.39], [-1.95, 3.67, 18.39], [-4.54, 1.84, 18.39], [-10.36, 0.91, 19.98], [-2.6, 4.58, 19.97], [-1.94, 0.89, 19.93], [-4.55, 4.59, 20.0], [-0.01, 3.66, 21.61], [-2.6, 1.83, 21.46], [-1.96, 3.66, 21.55], [-4.55, 1.84, 21.57], [-10.33, 0.88, 23.2], [-2.61, 4.59, 23.17], [-1.91, 0.86, 23.03], [-4.56, 4.62, 23.24], [-0.1, 3.52, 24.83], [-2.75, 2.01, 24.21], [-1.97, 3.61, 24.69], [-4.51, 1.89, 24.72], [-5.31, 0.73, 7.48], [-7.9, 4.78, 7.48], [-7.12, 0.93, 7.25], [-9.71, 4.57, 7.25], [-5.18, 3.65, 8.8], [-7.77, 1.86, 8.8], [-7.13, 3.68, 8.84], [-9.72, 1.84, 8.84], [-5.19, 0.91, 10.45], [-7.78, 4.6, 10.45], [-7.14, 0.93, 10.43], [-9.73, 4.58, 10.43], [-5.18, 3.67, 12.02], [-7.77, 1.84, 12.02], [-7.14, 3.67, 12.02], [-9.73, 1.84, 12.02], [-5.18, 0.92, 13.61], [-7.77, 4.59, 13.61], [-7.14, 0.92, 13.61], [-9.73, 4.59, 13.61], [-5.18, 3.67, 15.2], [-7.77, 1.84, 15.2], [-7.14, 3.67, 15.2], [-9.73, 1.84, 15.2], [-5.18, 0.92, 16.79], [-7.77, 4.59, 16.79], [-7.14, 0.92, 16.79], [-9.73, 4.59, 16.79], [-5.18, 3.67, 18.39], [-7.77, 1.84, 18.39], [-7.14, 3.67, 18.39], [-9.73, 1.84, 18.39], [-5.18, 0.92, 19.98], [-7.78, 4.6, 19.97], [-7.13, 0.92, 19.96], [-9.73, 4.58, 20.0], [-5.18, 3.69, 21.62], [-7.78, 1.87, 21.51], [-7.14, 3.7, 21.57], [-9.72, 1.82, 21.56], [-5.19, 0.94, 23.21], [-7.79, 4.66, 23.16], [-7.13, 0.96, 23.14], [-9.74, 4.56, 23.25], [-5.26, 3.65, 24.84], [-7.91, 2.15, 24.41], [-7.14, 3.79, 24.74], [-9.67, 1.79, 24.73], [-1.15, 5.4, 46.52], [-3.77, 1.25, 46.12], [-3.77, 4.03, 46.1], [-6.19, 5.39, 45.94], [-4.53, 5.4, 45.46], [-6.33, 2.64, 44.06], [-2.87, 2.63, 43.97], [-4.32, 5.42, 43.76], [-6.26, 2.63, 42.35], [-1.91, 4.03, 41.75], [-1.85, 1.25, 41.74], [-4.62, 2.65, 41.81], [-4.52, 5.39, 41.19], [-2.8, 2.64, 39.54], [-5.41, 4.01, 38.99], [-5.47, 1.27, 38.99], [-2.7, 5.37, 38.93], [-6.24, 2.65, 38.37], [-2.89, 2.63, 36.94], [-4.52, 5.39, 36.8], [-0.98, 5.4, 36.67], [-2.8, 2.63, 35.24], [-3.64, 1.27, 34.62], [-3.58, 4.01, 34.61], [-1.16, 2.65, 34.68], [-6.25, 2.63, 34.06], [-4.52, 5.4, 32.42], [-1.95, 4.01, 31.86], [-2.01, 1.27, 31.86], [-4.42, 2.62, 31.8], [-2.78, 2.65, 31.27], [-4.8, 4.91, 29.6], [-6.3, 2.66, 29.68], [-2.59, 2.63, 29.61], [-4.48, 5.38, 27.98], [-5.07, 4.26, 26.75], [-5.13, 1.39, 27.74], [-2.8, 5.49, 27.75], [-2.76, 2.67, 27.14], [-6.33, 2.64, 46.52], [-8.96, 4.0, 46.12], [-8.95, 1.27, 46.1], [-1.0, 2.64, 45.94], [-9.72, 2.64, 45.46], [-1.14, 5.39, 44.06], [-8.05, 5.39, 43.97], [-9.51, 2.66, 43.76], [-1.08, 5.39, 42.35], [-7.09, 1.27, 41.75], [-7.03, 4.01, 41.74], [-9.8, 5.41, 41.81], [-9.71, 2.63, 41.19], [-7.98, 5.4, 39.54], [-0.23, 1.25, 38.99], [-0.28, 4.02, 38.99], [-7.88, 2.62, 38.93], [-1.06, 5.4, 38.37], [-8.08, 5.38, 36.94], [-9.7, 2.64, 36.8], [-6.16, 2.65, 36.67], [-7.99, 5.39, 35.24], [-8.82, 4.03, 34.62], [-8.76, 1.25, 34.61], [-6.35, 5.41, 34.68], [-1.07, 5.39, 34.06], [-9.71, 2.64, 32.42], [-7.14, 1.25, 31.86], [-7.19, 4.02, 31.86], [-9.61, 5.37, 31.8], [-7.97, 5.4, 31.24], [-9.86, 3.05, 29.63], [-1.0, 5.37, 29.68], [-7.87, 5.42, 29.56], [-9.62, 2.66, 27.97], [-10.33, 1.17, 27.69], [-10.25, 3.86, 26.83], [-7.96, 2.54, 27.64], [-7.92, 5.38, 26.89]], "largest_force_eV_per_A": 0.067}, "run_times": ["structure search with the learned potential PET-MAD and D3 (174 atoms): 582 s on 16 vCPUs (AMD EPYC).", "r²SCAN+rVV10 potentials and edges of a bulk crystal in our DFT code, 2 runs (4 to 13 atoms): 6 s each on 16 vCPUs (AMD EPYC, Intel Xeon).", "HSE06 band edges of a bulk crystal in our DFT code, 2 runs (4 to 13 atoms): 9 to 21 s each on 16 vCPUs (AMD EPYC, Intel Xeon).", "r²SCAN+rVV10 relaxation of a slab in our DFT code, 3 runs (78 to 174 atoms): 80 to 737 s each on 16 vCPUs (AMD EPYC, Intel Xeon).", "r²SCAN+rVV10 single point of a slab in our DFT code, 3 runs (78 to 174 atoms): 31 to 156 s each on 16 vCPUs (AMD EPYC)."]}